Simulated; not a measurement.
{"series": "Paramagnetic pairs with Al on a site of C in diamond, at the charge +1", "what_changes": "its partner (a small v is a vacancy)", "about": "These values are gathered from the members' own records, and the series may have further members that aren't given here. A pair of members is compared in the methods that have both. The methods disagree on it if two put it in opposite orders, each by more than any stated margin, and it's otherwise too close to tell if one is within that margin. Signs are counted likewise. A percentage is null where the mean size is within the margin. Agreement between methods doesn't show that they're right.", "quantities": [{"quantity": "the principal hyperfine coupling of ¹³C, for the shell and along the axis where it's largest in HSE06, in MHz", "methods_and_checks": ["These are calculated by DFT in VASP, in HSE06, a dielectric-dependent PBE0, r²SCAN and PBEsol, all at HSE06's static structure, with no spin–orbit coupling. Even in the hybrids, a small isotropic part can be off by tens of per cent or more for that reason, as each record's tests on radicals show. Each cell has one k-point. For the same spin density a coupling goes as 1/S. Against measured couplings, HSE06's median error in size was 7% for nuclei other than transition-metal guests' own, which passed our check, and 39% for those, which missed it: d³ and d⁵ ions were too small, and the d⁷ and d⁸ ions of Co, Ni and Cu too large."], "members": [{"member": "Al_C, S = 1/2", "HSE06": 152.0, "DD-PBE0": 138.0, "r²SCAN": 138.0, "PBEsol": 102.0}, {"member": "B_C, S = 1/2", "note": "its spin is spread widely", "HSE06": 90.5}, {"member": "Be_C, S = 1", "HSE06": 74.8, "DD-PBE0": 68.2, "r²SCAN": 69.6, "PBEsol": 51.3}, {"member": "Mg_C, S = 1", "HSE06": 105.0, "DD-PBE0": 98.4, "r²SCAN": 109.0, "PBEsol": 80.5}, {"member": "N_C, S = 1/2", "note": "its own record has a further note; its spin is spread widely. The energy changes little in HSE06 as the spin is shared otherwise among its atoms, so a real centre may share it otherwise, or show an average.", "HSE06": 91.9}]}]}